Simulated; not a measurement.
{"series": "Interstitial S at the dislocations of Nb", "what_changes": "the dislocation", "about": "These values are gathered from the members' own records, and the series may have further members that aren't given here. A pair of members is compared in the methods that have both. The methods disagree on it if two put it in opposite orders, each by more than any stated margin, and it's otherwise too close to tell if one is within that margin. Signs are counted likewise. A percentage is null where the mean size is within the margin. Agreement between methods doesn't show that they're right.", "quantities": [{"quantity": "the binding energy at the best place found, in eV (positive for attraction)", "methods_and_checks": ["Plane-wave PAW DFT, on periodic arrays of dislocations 1 to 4 nm apart. PBEsol relaxed the structures, or RPBE those of Fe, Co and Ni, and the other methods are single points. This kind of calculation narrowly missed its check against measurements. r²SCAN gave 9 of 13 bindings within a factor of 1.5 (median error 18%), while H in Al, N in Fe, O in Ta and Ag in Al were 36 to 70% too weak. Differences between like cases had 13 of 16 signs right, but a median error of 53%, where 50% was allowed. That covers only the hosts Al, Fe, Ni, Cu, Ag, Ta and W."], "members": [{"member": "1/2⟨111⟩ edge dislocation", "PBEsol": 1.36, "r²SCAN": 1.16, "RPBE": 1.19}, {"member": "1/2⟨111⟩ screw dislocation", "PBEsol": 0.63, "r²SCAN": 0.48, "RPBE": 0.54}, {"member": "1/2⟨111⟩ 71° mixed dislocation", "PBEsol": 1.37, "r²SCAN": 1.18, "RPBE": 1.22}], "agreement": {"margin": 0.03, "all methods": {"on_each_member's_sign": {"agree": 3, "disagree": 0}, "on_each_pair's_order": {"agree": 2, "disagree": 0, "too_close_to_tell": 1}}, "r²SCAN against PBEsol": {"on_each_member's_sign": {"agree": 3, "disagree": 0}, "on_each_pair's_order": {"agree": 2, "disagree": 0, "too_close_to_tell": 1}, "mean_difference": -0.18, "mean_absolute_difference_as_percent_of_the_mean_size": 16.1, "mean_absolute_difference_in_changes_between_members_as_percent_of_their_mean_size": 6.8}, "RPBE against PBEsol": {"on_each_member's_sign": {"agree": 3, "disagree": 0}, "on_each_pair's_order": {"agree": 2, "disagree": 0, "too_close_to_tell": 1}, "mean_difference": -0.137, "mean_absolute_difference_as_percent_of_the_mean_size": 12.2, "mean_absolute_difference_in_changes_between_members_as_percent_of_their_mean_size": 10.8}}}]}